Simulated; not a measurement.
{"material": "I4/mmm Ca₄Sb₂O(001) on P2₁/c TaON(11-1)", "family": "junctions of semiconductors and insulators", "design": {"substrate": "TaON", "film": "Ca4Sb2O", "fit": 1}, "method": "One abrupt interface between two stoichiometric slabs in vacuum, at 0 K, with the film strained to the substrate. Indices are on the axes of each space group's standard setting. Each crystal was relaxed beforehand in r²SCAN+rVV10 in VASP. The learned potential PET-MAD ranked its faces and endings, and with D3 chose the arrangement, and but for magnetic metals and some other magnets set the film's thinning and inner displacements and each slab's far face, which DFT holds as they are. r²SCAN+rVV10 in our DFT code (PAW, 480 eV, dipole correction) relaxed up to 6 Å on each side of the interface, and the same atoms of each slab alone, for up to three pairs of endings. The values are those of the pair with the highest work of separation less the cost of its two cuts, which is the potential's less what the bare slabs gain in DFT. Band edges are those of the unstrained bulk crystals in HSE06, plus any spin–orbit shift from r²SCAN in VASP, lined up by the atoms' potentials in each slab's middle, and followed to the interface along any field there.", "check_against_measurements": {"summary": "The valence offsets were compared with published measurements on 103 pairs, whatever face was measured, and the conduction offsets on 40, many of them derived from measured gaps. They were 0.91 and 0.93 eV off (root mean square). Half of the valence offsets were within 0.38 eV, but 19 missed by over 1 eV, and the worst by 3.9 eV. Sorted afterwards, those with a face that is said to be made neutral by a partly filled plane, or with a warning of a field, did no better than predicting no change, and those with a gap of over 6 eV were about 1.2 eV off. The work and the dipole are unchecked. About a fifth of the library was added after this comparison: most of its magnets, ordered alloys and semimetals, every crystal of over 24 atoms, and those with Pr, Nd or a noble gas.", "properties": {"valence offset": {"bar": "missed, with a mean error in a change of 0.92 eV, against a bar of 0.35 and 1.76 for predicting no change", "least_change_taken_as_resolved": "0.95 eV"}, "conduction offset": {"bar": "missed, with a mean error in a change of 0.70 eV, against a bar of 0.35 and 1.42 for predicting no change", "least_change_taken_as_resolved": "0.95 eV"}}}, "known_limit": "Our DFT code often warns that a k-mesh, which is shifted off Γ, lacks the crystal's symmetry. For 107 bulk crystals with that warning, the HSE06 gaps were within 0.1 eV of VASP's. Its effect on the slabs is untested.", "warnings": ["Nothing tests how far the two crystals would react in time, or whether this interface could be grown. Other faces, endings or oxygen contents can give very different values."], "caution": "Some of these results are doubtful; see the notes after them.", "substrate": {"formula": "TaON", "space_group": "P2_1/c", "lattice_lengths_A": [4.957, 5.031, 5.174], "face": "(11-1)", "cells_in_the_ending": 1, "outer_planes_before_relaxing": "O, N₂ at 0.4 Å, Ta₂O at 1.0 Å, Ta₂O at 1.4 Å", "on_the_relaxed_bare_face": "each element's outermost atom lies at a depth of 0.0 Å for O, 0.3 Å for N and 0.8 Å for Ta", "hse06_gap_eV": 3.08, "r2scan_rvv10_gap_without_spin_orbit_coupling_eV": 2.31, "spin_orbit_coupling_included": true, "bare_ionisation_energy_eV": 7.29, "bare_electron_affinity_eV": 4.21}, "film": {"formula": "Ca4Sb2O", "space_group": "I4/mmm", "lattice_lengths_A": [4.679, 4.679, 16.253], "face": "(001)", "cells_in_the_ending": 1, "outer_planes_before_relaxing": "Ca, Sb at 0.4 Å, Ca₂O at 2.7 Å", "on_the_relaxed_bare_face": "each element's outermost atom lies at a depth of 0.0 Å for Ca, 0.3 Å for Sb and 2.5 Å for O", "note": "The lattice lengths are the unstrained crystal's, and the bare levels the strained film's.", "hse06_gap_eV": 1.36, "r2scan_rvv10_gap_without_spin_orbit_coupling_eV": 1.24, "spin_orbit_coupling_included": true, "bare_ionisation_energy_eV": 3.84, "bare_electron_affinity_eV": 2.48}, "fit": "4 cells of Ca₄Sb₂O(001) on 2 of TaON(11-1), with [1-10] along [101], in 83.0 Å² and 228 atoms; the film is strained by −0.6% and −4.6% in the plane and +1.5% along its normal", "values": {"valence_offset_eV": 3.24, "conduction_offset_eV": 1.52, "work_of_separation_J_per_m2": 0.8, "shortest_distance_across_A": 2.29, "interface_dipole_eV": -0.21, "alignment": "a broken gap (type III), with the lower conduction edge in TaON and the higher valence edge in Ca₄Sb₂O"}, "standard_errors": {"valence_offset_eV": 0.2, "conduction_offset_eV": 0.2, "interface_dipole_eV": 0.2}, "definitions": {"valence_offset_eV": "The film's valence edge less the substrate's.", "conduction_offset_eV": "The film's conduction edge less the substrate's.", "work_of_separation_J_per_m2": "The energy to part the interface into two relaxed slabs, with the film still strained.", "shortest_distance_across_A": "The shortest distance between an atom of the substrate and one of the film.", "interface_dipole_eV": "How far joining raises the film's levels against the substrate's, from where a common vacuum level puts them.", "standard_errors": "Rough allowances for tied endings, a field in a slab, charge in r²SCAN's bands or a semimetal's gap on the k-mesh. They aren't statistical, and leave out the method's own error."}, "search": ["the learned potential PET-MAD, with D3's dispersion, relaxed 32 placings, and has a work of separation of 0.97 J/m² for this one", "TaON ends, before relaxing and in one cell of its face, in O, N₂ at 0.4 Å, Ta₂O at 1.0 Å, Ta₂O at 1.4 Å", "Ca₄Sb₂O ends, before relaxing and in one cell of its face, in Ca, Sb at 0.4 Å, Ca₂O at 2.7 Å"], "other_endings": [], "bonding": "shortest distance across 2.29 Å (Ca–O, the film's atom first); contacts within 1.17 times their covalent radii and 0.7 Å of both atoms' shortest: Ca–O 4.8 per nm² at 2.29–2.54 Å, Ca–N 3.6 per nm² at 2.53–2.80 Å, Sb–Ta 2.4 per nm² at 3.43–3.53 Å", "structure": {"cell_A": [[6.544, 0.0, 0.0], [-0.336, 12.689, 0.0], [0.0, 0.0, 56.0]], "symbols": "O N N Ta O Ta Ta O Ta N N O O N N Ta O Ta Ta O Ta N N O O N N Ta O Ta Ta O Ta N N O O N N Ta O Ta Ta O Ta N N O O N N Ta O Ta Ta O Ta N N O O N N Ta O Ta Ta O Ta N N O O N N Ta O Ta Ta O Ta N N O O N N Ta O Ta Ta O Ta N N O O N N Ta O Ta Ta O Ta N N O O N N Ta O Ta Ta O Ta N N O O N N Ta O Ta Ta O Ta N N O O N N Ta O Ta Ta O Ta N N O Ca Sb Ca Ca O Sb Ca Ca Sb Ca Ca O Sb Ca Ca Sb Ca Ca O Sb Ca Ca Sb Ca Ca O Sb Ca Ca Sb Ca Ca O Sb Ca Ca Sb Ca Ca O Sb Ca Ca Sb Ca Ca O Sb Ca Ca Sb Ca Ca O Sb Ca Ca Sb Ca Ca O Sb Ca Ca Sb Ca Ca O Sb Ca Ca Sb Ca Ca O Sb Ca Ca Sb Ca Ca O Sb Ca", "substrate_atoms": 144, "positions_from_the_learned_potential_A": [[4.09, 2.14, 7.21], [1.19, 1.32, 7.51], [5.75, 4.39, 7.56], [5.87, 2.36, 7.98], [5.66, 0.14, 7.97], [4.27, 5.79, 8.22], [0.93, 5.06, 8.53], [2.9, 4.21, 8.26], [2.66, 2.19, 8.56], [3.01, 0.14, 8.99], [0.81, 3.15, 9.23], [4.77, 2.34, 9.58], [3.97, 6.03, 10.15], [1.28, 5.36, 10.54], [2.56, 2.02, 10.73], [5.97, 6.26, 11.03], [5.7, 4.27, 11.24], [1.18, 3.4, 11.27], [4.4, 2.72, 11.5], [6.41, 1.86, 11.59], [2.67, 6.25, 11.77], [3.02, 4.14, 12.03], [4.26, 0.79, 12.26], [1.55, 0.07, 12.59], [0.88, 3.72, 13.26], [4.73, 3.01, 13.59], [2.52, 6.0, 13.83], [2.87, 3.9, 14.08], [2.6, 1.92, 14.31], [4.59, 1.08, 14.36], [1.28, 0.36, 14.56], [6.38, 5.86, 14.6], [6.11, 3.89, 14.83], [6.45, 1.78, 15.09], [4.24, 4.77, 15.32], [1.55, 4.06, 15.65], [4.32, 1.37, 16.33], [1.63, 0.65, 16.66], [5.96, 3.65, 16.89], [6.31, 1.54, 17.15], [2.6, 5.91, 17.38], [4.59, 5.07, 17.42], [1.28, 4.35, 17.62], [3.27, 3.51, 17.67], [3.0, 1.53, 17.9], [-0.09, 5.77, 18.15], [1.14, 2.42, 18.38], [4.99, 1.71, 18.72], [4.32, 5.36, 19.39], [1.61, 4.63, 19.73], [2.86, 1.27, 19.97], [6.3, 5.51, 20.17], [6.01, 3.56, 20.43], [1.47, 2.69, 20.46], [4.72, 1.99, 20.68], [0.16, 1.14, 20.74], [3.0, 5.51, 20.9], [3.33, 3.39, 21.2], [4.6, 0.04, 21.5], [5.01, 5.78, 21.78], [1.13, 3.01, 22.43], [5.06, 2.29, 22.79], [2.85, 5.23, 22.92], [3.17, 3.18, 23.28], [2.9, 1.19, 23.57], [4.93, 0.37, 23.53], [4.72, 5.92, 23.67], [0.17, 5.2, 23.8], [-0.07, 3.16, 24.02], [0.07, 1.09, 24.53], [4.56, 4.11, 24.47], [1.83, 3.37, 24.75], [0.65, 8.49, 7.21], [4.29, 7.66, 7.51], [2.31, 10.73, 7.56], [2.43, 8.7, 7.98], [2.22, 6.48, 7.97], [0.83, 12.13, 8.22], [4.04, 11.41, 8.53], [6.0, 10.56, 8.26], [5.76, 8.53, 8.56], [6.11, 6.49, 8.99], [3.91, 9.5, 9.23], [1.33, 8.69, 9.58], [0.53, 12.38, 10.15], [4.39, 11.71, 10.54], [5.67, 8.36, 10.73], [2.53, 12.61, 11.03], [2.26, 10.62, 11.24], [4.28, 9.74, 11.27], [0.96, 9.07, 11.5], [2.97, 8.21, 11.59], [5.77, 12.59, 11.77], [6.12, 10.48, 12.03], [0.82, 7.13, 12.26], [4.66, 6.42, 12.59], [3.98, 10.06, 13.26], [1.29, 9.35, 13.59], [5.63, 12.35, 13.83], [5.97, 10.24, 14.08], [5.7, 8.26, 14.31], [1.15, 7.42, 14.36], [4.39, 6.7, 14.56], [2.94, 12.21, 14.6], [2.67, 10.23, 14.83], [3.01, 8.12, 15.09], [0.8, 11.12, 15.32], [4.66, 10.41, 15.65], [0.88, 7.71, 16.33], [4.73, 7.0, 16.66], [2.52, 9.99, 16.89], [2.87, 7.89, 17.15], [5.7, 12.25, 17.38], [1.15, 11.41, 17.42], [4.39, 10.69, 17.62], [-0.17, 9.85, 17.67], [6.11, 7.88, 17.9], [3.01, 12.11, 18.15], [4.24, 8.76, 18.38], [1.55, 8.05, 18.72], [0.88, 11.7, 19.39], [4.73, 11.0, 19.75], [5.96, 7.65, 19.96], [2.87, 11.87, 20.2], [2.57, 9.91, 20.41], [4.56, 9.05, 20.46], [1.26, 8.37, 20.66], [3.26, 7.52, 20.74], [6.11, 11.85, 20.97], [-0.13, 9.75, 21.28], [1.14, 6.42, 21.41], [1.57, 12.05, 21.88], [4.22, 9.45, 22.45], [1.59, 8.58, 22.76], [5.98, 11.64, 23.08], [-0.19, 9.59, 23.37], [6.18, 7.52, 24.01], [1.49, 6.66, 23.38], [1.26, 12.35, 23.8], [3.34, 11.74, 24.35], [3.09, 9.26, 24.01], [3.3, 7.29, 24.25], [1.32, 10.42, 24.46], [4.93, 9.56, 24.79], [2.82, 11.0, 48.79], [6.09, 11.0, 48.52], [1.22, 9.42, 46.19], [1.14, 12.59, 46.2], [2.82, 11.0, 46.26], [6.09, 11.0, 43.88], [2.82, 11.0, 43.42], [6.09, 11.0, 40.69], [2.82, 11.0, 40.24], [1.14, 12.59, 37.93], [1.22, 9.42, 37.93], [6.09, 11.01, 37.93], [2.82, 11.0, 35.63], [6.09, 11.0, 35.17], [2.82, 11.0, 32.44], [6.09, 11.0, 31.99], [4.43, 12.57, 29.76], [4.47, 9.41, 29.73], [2.83, 10.99, 30.04], [6.12, 11.02, 27.56], [2.92, 11.13, 26.67], [2.99, 4.66, 48.79], [6.26, 4.66, 48.52], [1.39, 3.07, 46.19], [1.31, 6.25, 46.2], [2.99, 4.66, 46.26], [6.26, 4.66, 43.88], [2.99, 4.66, 43.42], [6.26, 4.66, 40.69], [2.99, 4.66, 40.24], [1.31, 6.25, 37.93], [1.39, 3.07, 37.93], [6.26, 4.66, 37.93], [2.99, 4.66, 35.63], [6.26, 4.66, 35.17], [2.99, 4.66, 32.44], [6.26, 4.66, 31.99], [4.56, 6.25, 29.58], [4.68, 3.09, 29.69], [2.99, 4.68, 29.94], [6.24, 4.61, 27.28], [2.96, 4.37, 26.45], [6.34, 1.49, 48.79], [3.07, 1.49, 48.52], [4.41, 12.59, 46.19], [4.67, 3.07, 46.2], [6.34, 1.49, 46.26], [3.07, 1.49, 43.88], [6.34, 1.49, 43.42], [3.07, 1.49, 40.69], [6.34, 1.49, 40.24], [4.67, 3.07, 37.93], [4.41, 12.59, 37.93], [3.07, 1.49, 37.93], [6.34, 1.49, 35.63], [3.07, 1.49, 35.17], [6.34, 1.49, 32.44], [3.07, 1.49, 31.99], [1.42, 3.09, 29.69], [1.18, 12.58, 29.77], [6.37, 1.5, 29.86], [3.17, 1.41, 27.41], [6.49, 1.34, 26.96], [6.18, 7.83, 48.79], [2.9, 7.83, 48.52], [4.58, 6.24, 46.19], [4.5, 9.42, 46.2], [6.18, 7.83, 46.26], [2.9, 7.83, 43.88], [6.17, 7.83, 43.42], [2.9, 7.83, 40.69], [6.18, 7.83, 40.24], [4.5, 9.42, 37.93], [4.58, 6.25, 37.93], [2.9, 7.83, 37.93], [6.17, 7.83, 35.63], [2.9, 7.83, 35.17], [6.18, 7.83, 32.44], [2.9, 7.83, 31.99], [1.21, 9.41, 29.71], [1.28, 6.26, 29.62], [6.15, 7.81, 29.99], [2.71, 7.93, 27.27], [5.85, 8.12, 26.37]], "relaxed_positions_A": [[4.09, 2.14, 7.21], [1.19, 1.32, 7.51], [5.75, 4.39, 7.56], [5.87, 2.36, 7.98], [5.66, 0.14, 7.97], [4.27, 5.79, 8.22], [0.93, 5.06, 8.53], [2.9, 4.21, 8.26], [2.66, 2.19, 8.56], [3.01, 0.14, 8.99], [0.81, 3.15, 9.23], [4.77, 2.34, 9.58], [3.97, 6.03, 10.15], [1.28, 5.36, 10.54], [2.56, 2.02, 10.73], [5.97, 6.26, 11.03], [5.7, 4.27, 11.24], [1.18, 3.4, 11.27], [4.4, 2.72, 11.5], [6.41, 1.86, 11.59], [2.67, 6.25, 11.77], [3.02, 4.14, 12.03], [4.26, 0.79, 12.26], [1.55, 0.07, 12.59], [0.88, 3.72, 13.26], [4.73, 3.01, 13.59], [2.52, 6.0, 13.83], [2.87, 3.9, 14.08], [2.6, 1.92, 14.31], [4.59, 1.08, 14.36], [1.28, 0.36, 14.56], [6.38, 5.86, 14.6], [6.11, 3.89, 14.83], [6.45, 1.78, 15.09], [4.24, 4.77, 15.32], [1.55, 4.06, 15.65], [4.32, 1.37, 16.33], [1.63, 0.65, 16.66], [5.96, 3.65, 16.89], [6.31, 1.54, 17.15], [2.6, 5.91, 17.38], [4.59, 5.07, 17.42], [1.28, 4.35, 17.62], [3.27, 3.51, 17.67], [3.0, 1.53, 17.9], [-0.09, 5.77, 18.15], [1.14, 2.42, 18.38], [4.99, 1.71, 18.72], [4.32, 5.36, 19.39], [1.62, 4.64, 19.71], [2.86, 1.26, 19.97], [6.31, 5.52, 20.17], [6.02, 3.56, 20.42], [1.48, 2.7, 20.47], [4.72, 1.99, 20.71], [0.17, 1.14, 20.73], [3.0, 5.51, 20.92], [3.33, 3.4, 21.18], [4.59, 0.03, 21.51], [5.01, 5.77, 21.76], [1.15, 2.99, 22.42], [5.07, 2.3, 22.79], [2.85, 5.22, 22.92], [3.17, 3.19, 23.29], [2.91, 1.19, 23.53], [4.93, 0.36, 23.53], [4.73, 5.9, 23.67], [0.18, 5.17, 23.74], [-0.07, 3.15, 24.05], [0.1, 1.09, 24.52], [4.58, 4.12, 24.49], [1.85, 3.36, 24.75], [0.65, 8.49, 7.21], [4.29, 7.66, 7.51], [2.31, 10.73, 7.56], [2.43, 8.7, 7.98], [2.22, 6.48, 7.97], [0.83, 12.13, 8.22], [4.04, 11.41, 8.53], [6.0, 10.56, 8.26], [5.76, 8.53, 8.56], [6.11, 6.49, 8.99], [3.91, 9.5, 9.23], [1.33, 8.69, 9.58], [0.53, 12.38, 10.15], [4.39, 11.71, 10.54], [5.67, 8.36, 10.73], [2.53, 12.61, 11.03], [2.26, 10.62, 11.24], [4.28, 9.74, 11.27], [0.96, 9.07, 11.5], [2.97, 8.21, 11.59], [5.77, 12.59, 11.77], [6.12, 10.48, 12.03], [0.82, 7.13, 12.26], [4.66, 6.42, 12.59], [3.98, 10.06, 13.26], [1.29, 9.35, 13.59], [5.63, 12.35, 13.83], [5.97, 10.24, 14.08], [5.7, 8.26, 14.31], [1.15, 7.42, 14.36], [4.39, 6.7, 14.56], [2.94, 12.21, 14.6], [2.67, 10.23, 14.83], [3.01, 8.12, 15.09], [0.8, 11.12, 15.32], [4.66, 10.41, 15.65], [0.88, 7.71, 16.33], [4.73, 7.0, 16.66], [2.52, 9.99, 16.89], [2.87, 7.89, 17.15], [5.7, 12.25, 17.38], [1.15, 11.41, 17.42], [4.39, 10.69, 17.62], [-0.17, 9.85, 17.67], [6.11, 7.88, 17.9], [3.01, 12.11, 18.15], [4.24, 8.76, 18.38], [1.55, 8.05, 18.72], [0.88, 11.7, 19.39], [4.74, 11.0, 19.73], [5.96, 7.64, 19.96], [2.87, 11.88, 20.22], [2.58, 9.91, 20.42], [4.58, 9.06, 20.48], [1.27, 8.38, 20.69], [3.27, 7.51, 20.73], [6.12, 11.85, 20.97], [-0.11, 9.77, 21.26], [1.14, 6.42, 21.42], [1.58, 12.04, 21.86], [4.26, 9.4, 22.45], [1.61, 8.59, 22.76], [5.98, 11.64, 23.06], [-0.19, 9.61, 23.37], [6.17, 7.5, 23.96], [1.49, 6.66, 23.38], [1.26, 12.35, 23.81], [3.34, 11.76, 24.36], [3.1, 9.23, 24.06], [3.31, 7.27, 24.25], [1.32, 10.42, 24.47], [4.96, 9.56, 24.79], [2.8, 11.03, 48.76], [6.07, 11.03, 48.49], [1.2, 9.44, 46.16], [1.12, 12.61, 46.17], [2.8, 11.03, 46.23], [6.07, 11.03, 43.85], [2.8, 11.03, 43.4], [6.07, 11.03, 40.66], [2.8, 11.03, 40.21], [1.12, 12.61, 37.9], [1.2, 9.44, 37.91], [6.07, 11.03, 37.91], [2.8, 11.03, 35.6], [6.07, 11.03, 35.15], [2.8, 11.03, 32.41], [6.07, 11.03, 31.96], [4.4, 12.59, 29.73], [4.45, 9.44, 29.71], [2.8, 11.01, 29.97], [6.07, 11.04, 27.52], [2.86, 11.15, 26.69], [2.97, 4.68, 48.76], [6.24, 4.68, 48.49], [1.37, 3.09, 46.16], [1.29, 6.27, 46.17], [2.97, 4.68, 46.23], [6.24, 4.68, 43.85], [2.96, 4.68, 43.4], [6.24, 4.68, 40.66], [2.97, 4.68, 40.21], [1.29, 6.27, 37.9], [1.37, 3.1, 37.91], [6.24, 4.68, 37.91], [2.96, 4.68, 35.6], [6.24, 4.68, 35.15], [2.96, 4.68, 32.41], [6.24, 4.68, 31.96], [4.54, 6.28, 29.59], [4.65, 3.11, 29.66], [2.97, 4.71, 29.88], [6.24, 4.66, 27.23], [2.95, 4.41, 26.46], [6.32, 1.51, 48.76], [3.05, 1.51, 48.49], [4.39, 12.61, 46.16], [4.64, 3.1, 46.17], [6.32, 1.51, 46.23], [3.05, 1.51, 43.85], [6.32, 1.51, 43.4], [3.05, 1.51, 40.66], [6.32, 1.51, 40.21], [4.64, 3.1, 37.9], [4.39, 12.61, 37.91], [3.05, 1.51, 37.91], [6.32, 1.51, 35.6], [3.05, 1.51, 35.15], [6.32, 1.51, 32.41], [3.05, 1.51, 31.96], [1.4, 3.12, 29.67], [1.15, 12.59, 29.74], [6.35, 1.52, 29.67], [3.12, 1.44, 27.39], [6.43, 1.37, 27.03], [6.15, 7.85, 48.76], [2.88, 7.86, 48.49], [4.56, 6.27, 46.16], [4.48, 9.44, 46.17], [6.15, 7.85, 46.23], [2.88, 7.86, 43.85], [6.15, 7.85, 43.4], [2.88, 7.85, 40.66], [6.15, 7.86, 40.21], [4.48, 9.44, 37.9], [4.56, 6.27, 37.91], [2.88, 7.86, 37.91], [6.15, 7.86, 35.6], [2.88, 7.85, 35.15], [6.15, 7.85, 32.41], [2.88, 7.86, 31.96], [1.17, 9.45, 29.68], [1.27, 6.28, 29.62], [6.13, 7.83, 29.93], [2.71, 7.97, 27.22], [5.87, 8.13, 26.4]], "largest_force_eV_per_A": 0.037}, "notes_on_the_results": {"warnings": ["The slab of Ca₄Sb₂O carries a field, by which its levels are put 0.30 eV higher at the interface than in its middle. The values are less sure for that.", "In r²SCAN's narrower gaps the two crystals' bands overlap, so charge that passes between them may make the offsets too small."]}, "run_times": ["structure search with the learned potential PET-MAD and D3 (228 atoms): 476 s on 16 vCPUs (AMD EPYC).", "r²SCAN+rVV10 potentials and edges of a bulk crystal in our DFT code, 2 runs (7 to 12 atoms): 6 to 9 s each on 16 vCPUs (AMD EPYC).", "HSE06 band edges of a bulk crystal in our DFT code, 2 runs (7 to 12 atoms): 8 to 9 s each on 16 vCPUs (AMD EPYC).", "r²SCAN+rVV10 relaxation of a slab in our DFT code, 3 runs (84 to 228 atoms): 55 to 917 s each on 16 vCPUs (AMD EPYC).", "r²SCAN+rVV10 single point of a slab in our DFT code, 3 runs (84 to 228 atoms): 55 to 393 s each on 16 vCPUs (AMD EPYC)."]}